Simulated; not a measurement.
{"property": "nucleation of a metal on a surface: a small cluster, flat against heaped", "metal": "Zn", "atoms": 4, "substrate": "monolayer MoSe₂", "series": ["Zn clusters on monolayer MoSe₂, by the number of atoms", "Clusters of 4 atoms on monolayer MoSe₂, by the metal", "Clusters of 4 Zn atoms, by the substrate"], "slab": "It's one free-standing layer. Its cell has 48 atoms.", "method": "Plane-wave PAW DFT, with a dipole correction, a 2×2 k-mesh and 0.03 eV of Gaussian smearing, from which the energies are extrapolated to none. r²SCAN+rVV10 (cutoff 450 eV) chose the structures. PBEsol (420 eV) and rev-vdW-DF2 (420 eV) relaxed those again wherever they give a value, with no wider search. Each of these has its own lattice constant. HSE06+D3(BJ) (420 eV) gives single points on r²SCAN+rVV10's structures. In the DFT code each final energy had a search for lower electronic states with collinear spins, which doesn't try every magnetic order. There is no spin–orbit, zero-point or thermal term, and no vibrations were calculated. The free atom is in each method's lowest state, which needn't be the real atom's.", "search": "The learned potentials PET-MAD-S v1.6.0 and PET-OMat-S v1.0.0 (with D3) and a third one relaxed 470 random, grown and altered starts, and any that split or came within 4.3 Å of its periodic image was dropped. r²SCAN+rVV10 at 450 eV on a 1×1 k-mesh shifted off Γ began to relax 18 of their low structures, and went on with 8, of which 4 had the full settings. A potential also chose some of the relaxations' steps, but every structure here ends on DFT's own forces (at most 0.06 eV/Å, or 0.08 in the other relaxed methods).", "definitions": "A cluster is heaped if an atom sits on top of others, or stands over 1.2 Å above one and clearly further from the slab, so an upright one counts. Any other is called flat, and can be tilted, puckered or even three-dimensional. Either may be a saddle. One under which a bond of the slab has parted counts apart, as reacted. Reactions, alloying and defects weren't searched for. But for their difference, the energies are of the lower of flat and heaped, and a positive binding is a gain.", "known_errors": "This method missed our own marks against measurements. In r²SCAN+rVV10, dimers' binding on metals had a median error of 47% (0.09 eV; always guessing the measured median gives 34%), too strong in 6 of 14, with the right sign in 10 of 11 changes over 0.1 eV. Lone atoms' binding, nearly all on metals, had a median error of 26% (0.53 eV; always guessing the measured median gives 15%), too strong in 21 of 26, with the right sign in 48 of 62 changes over 0.1 eV. Whether the flat cluster of six is the lower gave the observed wetting in 50 of 59 pairs, and wrongly said 'wets' in 9 and 'does not wet' in 0, while guessing that metals alone are wetted gets 50. No nitride, silica or passivated face was among these. A search of twice the effort from another seed, on 25 random pairs of this sort, ended over 0.1 eV lower for 8 of 129 structures and as much higher for 1 (by at most 1.2 eV, or 11% of that one's binding against free atoms). It found 6 forms that the first hadn't, and missed 3. With a denser mesh (and a metal one layer thicker) or a wider sheet, the binding per atom of 12 clusters of four against free atoms moved by at most 0.09 eV (2%). Heaped less flat moved by at most 0.11 eV (10% of its mean size), but for one case whose new search missed the lowest heap, by 2.0 eV.", "energies_eV": {"heaped less flat, for the whole cluster (positive if flat is lower)": {"r²SCAN+rVV10": -0.13, "PBEsol": -0.13, "rev-vdW-DF2": -0.04, "HSE06+D3(BJ)": 0.12}, "binding per atom, against lone adatoms": {"r²SCAN+rVV10": 0.32, "PBEsol": 0.32, "rev-vdW-DF2": 0.14, "HSE06+D3(BJ)": 0.07}, "binding of the last atom, against a lone adatom": {"r²SCAN+rVV10": 0.46, "PBEsol": 0.45, "rev-vdW-DF2": 0.19}, "energy per atom over the bulk metal": {"r²SCAN+rVV10": 1.17, "PBEsol": 1.08, "rev-vdW-DF2": 0.8}, "binding per atom, against free atoms": {"r²SCAN+rVV10": 0.52, "PBEsol": 0.5, "rev-vdW-DF2": 0.3, "HSE06+D3(BJ)": 0.51}, "binding against two clusters, of 2 and 2 atoms": {"r²SCAN+rVV10": 0.8, "PBEsol": 0.76, "rev-vdW-DF2": 0.38, "HSE06+D3(BJ)": 0.49}}, "agreement_on_the_sign": {"heaped less flat, for the whole cluster (positive if flat is lower)": "the methods disagree", "binding per atom, against lone adatoms": "all 4 methods agree"}, "structures_in_r²SCAN+rVV10": {"surface_cell_ang": [[13.22, 0.0], [6.61, 11.44]], "flat": {"shape": "planar", "raised_atoms": 0, "distances_between_neighbours_ang": [2.59, 2.59, 2.6, 2.61], "each_atom's_nearest_in_the_slab_ang": ["Se 3.00, Se 3.28, Se 3.30", "Se 2.97, Se 3.28, Se 3.37", "Se 2.96, Se 3.36, Se 3.37", "Se 3.12, Se 3.22"], "heights_over_the_clean_slab's_highest_atom_but_H_ang": [2.54, 2.54, 2.57, 2.66], "largest_move_of_a_slab_atom_but_H_ang": 0.03, "bader_charge_e": 0.4, "atoms'_Hirshfeld_moments_muB": [0.0, 0.0, 0.0, 0.0], "moment_of_the_cell_muB": 0.0, "highest_filled_and_lowest_empty_level_on_the_mesh_from_the_vacuum_eV": [-4.78, -3.79], "binding_within_the_cluster_lifted_off_and_frozen_eV": 0.65, "binding_of_that_frozen_cluster_to_the_slab_eV": 1.28, "distance_to_its_periodic_image_ang": 8.3, "atoms_from_its_middle_ang": ["Zn -0.38 0.32 -0.04", "Zn 2.21 0.35 -0.03", "Zn 0.96 -1.92 -0.01", "Zn -2.79 1.25 0.08"], "nearest_slab_atoms_ang": ["Se 0.97 -0.48 -2.59", "Se -3.98 2.38 -2.57", "Se -2.32 -0.50 -2.58", "Se -0.66 2.38 -2.57", "Se 2.62 2.38 -2.58", "Se -0.68 -3.34 -2.58", "Se 2.63 -3.33 -2.57", "Se 4.27 -0.49 -2.57"]}, "heaped": {"shape": "three-dimensional", "raised_atoms": 2, "distances_between_neighbours_ang": [2.58, 2.58, 2.59, 2.6, 2.6, 2.61], "each_atom's_nearest_in_the_slab_ang": ["Se 3.80", "Se 2.95, Se 3.28, Se 3.30", "Se 3.02, Se 3.25, Se 3.42", "Se 4.85"], "heights_over_the_clean_slab's_highest_atom_but_H_ang": [3.77, 2.51, 2.58, 4.7], "largest_move_of_a_slab_atom_but_H_ang": 0.02, "bader_charge_e": 0.22, "atoms'_Hirshfeld_moments_muB": [0.0, 0.0, 0.0, 0.0], "moment_of_the_cell_muB": 0.0, "highest_filled_and_lowest_empty_level_on_the_mesh_from_the_vacuum_eV": [-5.26, -3.96], "binding_within_the_cluster_lifted_off_and_frozen_eV": 1.44, "binding_of_that_frozen_cluster_to_the_slab_eV": 0.62, "distance_to_its_periodic_image_ang": 10.8, "atoms_from_its_middle_ang": ["Zn 1.53 0.14 0.38", "Zn -0.42 1.25 -0.88", "Zn -0.22 -1.36 -0.81", "Zn -0.90 -0.03 1.31"], "nearest_slab_atoms_ang": ["Se -0.41 2.80 -3.39", "Se -0.41 -2.93 -3.39", "Se 1.26 -0.07 -3.40", "Se -2.07 -0.08 -3.39"]}}, "states_in_HSE06+D3(BJ)": {"flat": {"moment_of_the_cell_muB": 0.0, "highest_filled_and_lowest_empty_level_on_the_mesh_from_the_vacuum_eV": [-4.71, -3.51]}, "heaped": {"moment_of_the_cell_muB": 0.0, "highest_filled_and_lowest_empty_level_on_the_mesh_from_the_vacuum_eV": [-5.27, -3.7]}, "clean slab": {"band_edges_from_the_vacuum_on_a_3x3_mesh_through_Gamma_eV": [-5.72, -3.81]}, "D3's_part_of_heaped_less_flat_which_can_jump_with_coordination_eV": 0.34}, "lone_adatom": {"binding_against_the_free_atom_eV": {"r²SCAN+rVV10": 0.2, "PBEsol": 0.17, "rev-vdW-DF2": 0.16, "HSE06+D3(BJ)": 0.44}, "in_r²SCAN+rVV10": {"each_atom's_nearest_in_the_slab_ang": ["Se 3.36"], "heights_over_the_clean_slab's_highest_atom_but_H_ang": [2.77], "largest_move_of_a_slab_atom_but_H_ang": 0.02, "bader_charge_e": 0.07, "atoms'_Hirshfeld_moments_muB": [0.0], "moment_of_the_cell_muB": 0.0, "highest_filled_and_lowest_empty_level_on_the_mesh_from_the_vacuum_eV": [-5.65, -3.9]}}, "free_atom's_unpaired_electrons": {"r²SCAN+rVV10": 0.0, "PBEsol": 0.0, "rev-vdW-DF2": 0.0, "HSE06+D3(BJ)": 0.0}, "bulk_metal_cohesive_energy_eV": {"r²SCAN+rVV10": 1.69, "PBEsol": 1.58, "rev-vdW-DF2": 1.1}, "clean_slab_in_r²SCAN+rVV10": {"band_edges_from_the_vacuum_on_a_3x3_mesh_through_Gamma_eV": [-5.58, -4.01]}, "other_runs": "Those of the lone adatom, the clean slab and the other references are in this pair's record of two atoms, and each smaller cluster's in its own.", "run_times": ["relaxations with a learned potential, and not DFT, 5 runs (52 atoms): 1 to 15 s each on one shared H100.", "search for a cluster's structures on the learned potential PET-MAD-S v1.6.0 (52 atoms): 166 s on 8 vCPUs (Intel Xeon).", "search for a cluster's structures on the learned potential PET-OMat-S v1.0.0 (52 atoms): 200 s on 8 vCPUs (AMD EPYC).", "r²SCAN+rVV10 points of a first look at a cluster, in the DFT code, 7 runs (52 atoms): 10 to 11 s each on one H100.", "r²SCAN+rVV10 points of a first look at a cluster (first steps chosen on PET-MAD-S v1.6.0, corrected to them), in the DFT code, 2 runs (52 atoms): 22 s each on one H100.", "r²SCAN+rVV10 points of a first look at a cluster (first steps chosen on PET-OMat-S v1.0.0, corrected to them), in the DFT code, 9 runs (52 atoms): 16 to 20 s each on one H100.", "r²SCAN+rVV10 points that relax a cluster (first steps chosen on PET-OMat-S v1.0.0, corrected to them), in the DFT code, 4 runs (52 atoms): 17 to 29 s each on one H100.", "r²SCAN+rVV10 points that relax a cluster, in the DFT code, 4 runs (52 atoms): 8 to 13 s each on one H100.", "r²SCAN+rVV10 points that relax a cluster, with the search for lower states (first steps chosen on PET-OMat-S v1.0.0, corrected to them), in the DFT code, 3 runs (52 atoms): 25 to 36 s each on one H100.", "r²SCAN+rVV10 points that relax a cluster, with the search for lower states, in the DFT code (52 atoms): 25 s on one H100.", "PBEsol points that relax a cluster, with the search for lower states (first steps chosen on PET-OMat-S v1.0.0, corrected to them), in the DFT code, 2 runs (52 atoms): 18 to 27 s each on one H100.", "rev-vdW-DF2 points that relax a cluster, with the search for lower states (first steps chosen on PET-OMat-S v1.0.0, corrected to them), in the DFT code, 2 runs (52 atoms): 23 to 27 s each on one H100.", "HSE06+D3(BJ) single point of a cluster on its slab, with the search for lower states, in the DFT code, 2 runs (52 atoms): 45 to 55 s each on one H100.", "r²SCAN+rVV10 single points of a cluster lifted off its slab, with the search for lower states, in the DFT code, 2 runs (4 atoms): 9 to 11 s each on one H100."]}